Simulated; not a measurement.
{"series": "Diffusion of Be along grain boundaries of Rh (fcc)", "what_changes": "the boundary", "about": "These values are gathered from the members' own records, and the series may have further members that aren't given here. A pair of members is compared in the methods that have both. The methods disagree on it if two put it in opposite orders, each by more than any stated margin, and it's otherwise too close to tell if one is within that margin. Signs are counted likewise. A percentage is null where the mean size is within the margin. Agreement between methods doesn't show that they're right.", "quantities": [{"quantity": "activation energy in the easiest direction, in eV", "methods_and_checks": ["r²SCAN forms and saddles in the DFT code, from a learned potential's search, with the other methods as single points on those structures, scaled to their own lattices. They're at 0 K, with one defect in a small periodic cell. Each activation energy counts from the lowest state in its own cell, so a boundary that binds the mover can have a higher one than the crystal and still carry more. H, B, C, N and O were made to travel only as interstitials. This sort missed its lab check, of activation energies in metals. Differences between guests in one metal were off by 0.41 eV, or 148% of their measured size. Differences between metals' self-diffusion were off by 0.50 eV, or 54% of their measured size. Most guests' measurements are of the triple product, which includes segregation, and were compared with the route's top over the guest in the perfect crystal. The median of three of our higher-energy boundaries stood for a polycrystal. Each was taken in its easiest direction, though a real polycrystal needs the harder ones too."], "members": [{"member": "Σ11 (113)[1-10] symmetric tilt boundary", "r²SCAN": 2.43, "PBEsol": 2.63, "RPBE": 2.26}, {"member": "Σ5 (210)[001] symmetric tilt boundary", "r²SCAN": 1.71, "PBEsol": 1.84, "RPBE": 1.59}, {"member": "Σ5 (310)[001] symmetric tilt boundary", "r²SCAN": 1.5, "PBEsol": 1.68, "RPBE": 1.41}], "agreement": {"margin": 0.05, "all methods": {"on_each_member's_sign": {"agree": 3, "disagree": 0}, "on_each_pair's_order": {"agree": 3, "disagree": 0}}, "PBEsol against r²SCAN": {"on_each_member's_sign": {"agree": 3, "disagree": 0}, "on_each_pair's_order": {"agree": 3, "disagree": 0}, "mean_difference": 0.17, "mean_absolute_difference_as_percent_of_the_mean_size": 9.0, "mean_absolute_difference_in_changes_between_members_as_percent_of_their_mean_size": 7.5}, "RPBE against r²SCAN": {"on_each_member's_sign": {"agree": 3, "disagree": 0}, "on_each_pair's_order": {"agree": 3, "disagree": 0}, "mean_difference": -0.127, "mean_absolute_difference_as_percent_of_the_mean_size": 6.7, "mean_absolute_difference_in_changes_between_members_as_percent_of_their_mean_size": 8.6}}}, {"quantity": "segregation energy of the lowest state, in eV (negative where it's bound)", "methods_and_checks": ["r²SCAN forms and saddles in the DFT code, from a learned potential's search, with the other methods as single points on those structures, scaled to their own lattices. They're at 0 K, with one defect in a small periodic cell. Each activation energy counts from the lowest state in its own cell, so a boundary that binds the mover can have a higher one than the crystal and still carry more. H, B, C, N and O were made to travel only as interstitials. This sort missed its lab check, of activation energies in metals. Differences between guests in one metal were off by 0.41 eV, or 148% of their measured size. Differences between metals' self-diffusion were off by 0.50 eV, or 54% of their measured size. Most guests' measurements are of the triple product, which includes segregation, and were compared with the route's top over the guest in the perfect crystal. The median of three of our higher-energy boundaries stood for a polycrystal. Each was taken in its easiest direction, though a real polycrystal needs the harder ones too."], "members": [{"member": "Σ11 (113)[1-10] symmetric tilt boundary", "r²SCAN": -0.21, "PBEsol": -0.19, "RPBE": -0.22}, {"member": "Σ5 (210)[001] symmetric tilt boundary", "r²SCAN": -1.17, "PBEsol": -1.27, "RPBE": -1.13}, {"member": "Σ5 (310)[001] symmetric tilt boundary", "r²SCAN": -0.9, "PBEsol": -0.97, "RPBE": -0.88}], "agreement": {"margin": 0.05, "all methods": {"on_each_member's_sign": {"agree": 3, "disagree": 0}, "on_each_pair's_order": {"agree": 3, "disagree": 0}}, "PBEsol against r²SCAN": {"on_each_member's_sign": {"agree": 3, "disagree": 0}, "on_each_pair's_order": {"agree": 3, "disagree": 0}, "mean_difference": -0.05, "mean_absolute_difference_as_percent_of_the_mean_size": 8.3, "mean_absolute_difference_in_changes_between_members_as_percent_of_their_mean_size": 12.5}, "RPBE against r²SCAN": {"on_each_member's_sign": {"agree": 3, "disagree": 0}, "on_each_pair's_order": {"agree": 3, "disagree": 0}, "mean_difference": 0.0167, "mean_absolute_difference_as_percent_of_the_mean_size": 3.1, "mean_absolute_difference_in_changes_between_members_as_percent_of_their_mean_size": 5.2}}}, {"quantity": "activation energy in the easiest direction less the perfect crystal's, in eV", "methods_and_checks": ["r²SCAN forms and saddles in the DFT code, from a learned potential's search, with the other methods as single points on those structures, scaled to their own lattices. They're at 0 K, with one defect in a small periodic cell. Each activation energy counts from the lowest state in its own cell, so a boundary that binds the mover can have a higher one than the crystal and still carry more. H, B, C, N and O were made to travel only as interstitials. This sort missed its lab check, of activation energies in metals. Differences between guests in one metal were off by 0.41 eV, or 148% of their measured size. Differences between metals' self-diffusion were off by 0.50 eV, or 54% of their measured size. Most guests' measurements are of the triple product, which includes segregation, and were compared with the route's top over the guest in the perfect crystal. The median of three of our higher-energy boundaries stood for a polycrystal. Each was taken in its easiest direction, though a real polycrystal needs the harder ones too."], "members": [{"member": "Σ11 (113)[1-10] symmetric tilt boundary", "r²SCAN": -0.58, "PBEsol": -0.73, "RPBE": -0.52}, {"member": "Σ5 (210)[001] symmetric tilt boundary", "r²SCAN": -1.3, "PBEsol": -1.52, "RPBE": -1.19}, {"member": "Σ5 (310)[001] symmetric tilt boundary", "r²SCAN": -1.5, "PBEsol": -1.68, "RPBE": -1.37}], "agreement": {"margin": 0.05, "all methods": {"on_each_member's_sign": {"agree": 3, "disagree": 0}, "on_each_pair's_order": {"agree": 3, "disagree": 0}}, "PBEsol against r²SCAN": {"on_each_member's_sign": {"agree": 3, "disagree": 0}, "on_each_pair's_order": {"agree": 3, "disagree": 0}, "mean_difference": -0.183, "mean_absolute_difference_as_percent_of_the_mean_size": 16.3, "mean_absolute_difference_in_changes_between_members_as_percent_of_their_mean_size": 7.6}, "RPBE against r²SCAN": {"on_each_member's_sign": {"agree": 3, "disagree": 0}, "on_each_pair's_order": {"agree": 3, "disagree": 0}, "mean_difference": 0.1, "mean_absolute_difference_as_percent_of_the_mean_size": 8.9, "mean_absolute_difference_in_changes_between_members_as_percent_of_their_mean_size": 7.6}}}, {"quantity": "activation energy of that mover's dilute flux in the easiest direction less the perfect crystal's, in eV (with the segregation energy counted)", "methods_and_checks": ["r²SCAN forms and saddles in the DFT code, from a learned potential's search, with the other methods as single points on those structures, scaled to their own lattices. They're at 0 K, with one defect in a small periodic cell. Each activation energy counts from the lowest state in its own cell, so a boundary that binds the mover can have a higher one than the crystal and still carry more. H, B, C, N and O were made to travel only as interstitials. This sort missed its lab check, of activation energies in metals. Differences between guests in one metal were off by 0.41 eV, or 148% of their measured size. Differences between metals' self-diffusion were off by 0.50 eV, or 54% of their measured size. Most guests' measurements are of the triple product, which includes segregation, and were compared with the route's top over the guest in the perfect crystal. The median of three of our higher-energy boundaries stood for a polycrystal. Each was taken in its easiest direction, though a real polycrystal needs the harder ones too."], "members": [{"member": "Σ11 (113)[1-10] symmetric tilt boundary", "r²SCAN": -0.79, "PBEsol": -0.91, "RPBE": -0.74}, {"member": "Σ5 (210)[001] symmetric tilt boundary", "r²SCAN": -2.46, "PBEsol": -2.79, "RPBE": -2.32}, {"member": "Σ5 (310)[001] symmetric tilt boundary", "r²SCAN": -2.41, "PBEsol": -2.66, "RPBE": -2.25}], "agreement": {"margin": 0.05, "all methods": {"on_each_member's_sign": {"agree": 3, "disagree": 0}, "on_each_pair's_order": {"agree": 2, "disagree": 0, "too_close_to_tell": 1}}, "PBEsol against r²SCAN": {"on_each_member's_sign": {"agree": 3, "disagree": 0}, "on_each_pair's_order": {"agree": 2, "disagree": 0, "too_close_to_tell": 1}, "mean_difference": -0.233, "mean_absolute_difference_as_percent_of_the_mean_size": 12.4, "mean_absolute_difference_in_changes_between_members_as_percent_of_their_mean_size": 12.6}, "RPBE against r²SCAN": {"on_each_member's_sign": {"agree": 3, "disagree": 0}, "on_each_pair's_order": {"agree": 2, "disagree": 0, "too_close_to_tell": 1}, "mean_difference": 0.117, "mean_absolute_difference_as_percent_of_the_mean_size": 6.2, "mean_absolute_difference_in_changes_between_members_as_percent_of_their_mean_size": 6.6}}}]}